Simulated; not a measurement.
{"series": "Selective deposition: Ru(acac)₂(CO)₂ [bis(acetylacetonato)dicarbonylruthenium] on a layer of AcOH [acetic acid] on each surface", "what_changes": "the surface", "about": "These values are gathered from the members' own records, and the series may have further members that aren't given here. A pair of members is compared in the methods that have both. The methods disagree on it if two put it in opposite orders, each by more than any stated margin, and it's otherwise too close to tell if one is within that margin. Signs are counted likewise. A percentage is null where the mean size is within the margin. Agreement between methods doesn't show that they're right.", "quantities": [{"quantity": "the whole precursor's adsorption energy on the full layer, in eV", "methods_and_checks": ["Plane-wave PAW DFT on slabs in the DFT code. Learned potentials proposed the structures, r²SCAN+rVV10 converged them, and any other method is a single point on those. Energies have no zero-point terms. Each member has the fastest of its searched reactions, by transition-state theory at 250 °C and 10 Pa, so the sort can change along the series. A product can fall back until its by-product leaves, or until a further step uses it up, which is assumed to take a second. An H atom that splits off an arriving molecule on a metal is assumed not to return. The layer is one packing in a small periodic cell, on an ideal slab, and a missing molecule repeats in every cell. A real layer has a range of gaps, and boundaries and dirt, and can spread aside to make room. A co-reactant can also change it, as by hydrolysing a silane's remaining ligands. So these numbers don't say whether a real film grows. No barrier in a layer has been checked against a measurement. Forty cases on layers were searched again, from another seed and with twice the effort. In r²SCAN+rVV10, 76 bound states moved by 0.06 eV on average (5% of the binding), and three were lower by 0.2 to 0.9 eV. 126 reactions' tops moved by 0.15 eV (13% of their mean distance from the gas's level): 12 were lower by 0.2 to 1.3 eV, and 14 higher by 0.2 to 1.0. So the fastest rate at 250 °C moved over a hundredfold on 17 of 75 faces. Both searches share their potentials and their rules for sites, and can miss the same path. These are calculated steps on ideal slabs, and no forecast of whether or where a film grows, even where the methods agree. A rule that we built on such steps called 22 of 50 published cases of selective deposition rightly (44%), where always saying “no selectivity” gets 25."], "members": [{"member": "amorphous SiO₂ with 4.1 OH per nm²", "r²SCAN+rVV10": -1.06, "rev-vdW-DF2": -0.9, "optB88-vdW": -1.41, "HSE06-D3(BJ)": -1.06, "ωB97M-V": -1.19}, {"member": "amorphous Si₃N₄ with 4.3 NH₂ and 4.3 NH per nm²", "r²SCAN+rVV10": -0.9, "rev-vdW-DF2": -0.8, "optB88-vdW": -1.13, "HSE06-D3(BJ)": -0.92, "ωB97M-V": -0.96}, {"member": "bare Ru(0001)", "r²SCAN+rVV10": -0.55, "rev-vdW-DF2": -0.43, "optB88-vdW": -0.71}, {"member": "methylated amorphous SiO₂ (a model of SiOCH), with 2.8 Si–CH₃ and 1.4 OH per nm²", "r²SCAN+rVV10": -0.95, "rev-vdW-DF2": -0.88, "optB88-vdW": -1.29, "HSE06-D3(BJ)": -1.07, "ωB97M-V": -1.04}]}, {"quantity": "the energy of the fastest reaction's top on the full layer, from the reactants, in eV", "methods_and_checks": ["Plane-wave PAW DFT on slabs in the DFT code. Learned potentials proposed the structures, r²SCAN+rVV10 converged them, and any other method is a single point on those. Energies have no zero-point terms. Each member has the fastest of its searched reactions, by transition-state theory at 250 °C and 10 Pa, so the sort can change along the series. A product can fall back until its by-product leaves, or until a further step uses it up, which is assumed to take a second. An H atom that splits off an arriving molecule on a metal is assumed not to return. The layer is one packing in a small periodic cell, on an ideal slab, and a missing molecule repeats in every cell. A real layer has a range of gaps, and boundaries and dirt, and can spread aside to make room. A co-reactant can also change it, as by hydrolysing a silane's remaining ligands. So these numbers don't say whether a real film grows. No barrier in a layer has been checked against a measurement. Forty cases on layers were searched again, from another seed and with twice the effort. In r²SCAN+rVV10, 76 bound states moved by 0.06 eV on average (5% of the binding), and three were lower by 0.2 to 0.9 eV. 126 reactions' tops moved by 0.15 eV (13% of their mean distance from the gas's level): 12 were lower by 0.2 to 1.3 eV, and 14 higher by 0.2 to 1.0. So the fastest rate at 250 °C moved over a hundredfold on 17 of 75 faces. Both searches share their potentials and their rules for sites, and can miss the same path. These are calculated steps on ideal slabs, and no forecast of whether or where a film grows, even where the methods agree. A rule that we built on such steps called 22 of 50 published cases of selective deposition rightly (44%), where always saying “no selectivity” gets 25."], "members": [{"member": "amorphous SiO₂ with 4.1 OH per nm²", "note": "Ru(acac)₂(CO)₂ → Ru(acac)₂(CO)* + CO.", "r²SCAN+rVV10": 1.2, "rev-vdW-DF2": 1.41, "optB88-vdW": 0.75, "HSE06-D3(BJ)": 1.0, "ωB97M-V": 0.59}, {"member": "amorphous Si₃N₄ with 4.3 NH₂ and 4.3 NH per nm²", "note": "[C₂H₃O₂]* + Ru(acac)₂(CO)₂ → [C₂H₃O₂]Ru(acac)₂(CO)* + CO, where the inhibitor's group is in square brackets. Its top is a constrained structure, and no saddle. The path was still rising at its top, so the true one may be higher, unless that rise was only the springs' strain.", "r²SCAN+rVV10": 1.35, "rev-vdW-DF2": 1.58, "optB88-vdW": 0.99, "HSE06-D3(BJ)": 1.28, "ωB97M-V": 0.75}, {"member": "bare Ru(0001)", "note": "[C₂H₃O₂]* + Ru(acac)₂(CO)₂ → [C₂H₃O₂]Ru(acac)₂(CO)* + CO, where the inhibitor's group is in square brackets. Its top is a constrained structure, and no saddle.", "r²SCAN+rVV10": 2.36, "rev-vdW-DF2": 2.45, "optB88-vdW": 1.99}, {"member": "methylated amorphous SiO₂ (a model of SiOCH), with 2.8 Si–CH₃ and 1.4 OH per nm²", "note": "O–H* + Ru(acac)₂(CO)₂ → O–Ru(acac)(CO)₂* + Hacac. Its top is a constrained structure, and no saddle.", "r²SCAN+rVV10": 1.03, "rev-vdW-DF2": 1.14, "optB88-vdW": 0.76, "HSE06-D3(BJ)": 0.99, "ωB97M-V": 0.88}]}, {"quantity": "the whole precursor's adsorption energy on the layer with one molecule missing, in eV", "methods_and_checks": ["Plane-wave PAW DFT on slabs in the DFT code. Learned potentials proposed the structures, r²SCAN+rVV10 converged them, and any other method is a single point on those. Energies have no zero-point terms. Each member has the fastest of its searched reactions, by transition-state theory at 250 °C and 10 Pa, so the sort can change along the series. A product can fall back until its by-product leaves, or until a further step uses it up, which is assumed to take a second. An H atom that splits off an arriving molecule on a metal is assumed not to return. The layer is one packing in a small periodic cell, on an ideal slab, and a missing molecule repeats in every cell. A real layer has a range of gaps, and boundaries and dirt, and can spread aside to make room. A co-reactant can also change it, as by hydrolysing a silane's remaining ligands. So these numbers don't say whether a real film grows. No barrier in a layer has been checked against a measurement. Forty cases on layers were searched again, from another seed and with twice the effort. In r²SCAN+rVV10, 76 bound states moved by 0.06 eV on average (5% of the binding), and three were lower by 0.2 to 0.9 eV. 126 reactions' tops moved by 0.15 eV (13% of their mean distance from the gas's level): 12 were lower by 0.2 to 1.3 eV, and 14 higher by 0.2 to 1.0. So the fastest rate at 250 °C moved over a hundredfold on 17 of 75 faces. Both searches share their potentials and their rules for sites, and can miss the same path. These are calculated steps on ideal slabs, and no forecast of whether or where a film grows, even where the methods agree. A rule that we built on such steps called 22 of 50 published cases of selective deposition rightly (44%), where always saying “no selectivity” gets 25."], "members": [{"member": "amorphous SiO₂ with 4.1 OH per nm²", "r²SCAN+rVV10": -0.99, "rev-vdW-DF2": -0.9, "optB88-vdW": -1.28, "HSE06-D3(BJ)": -1.07, "ωB97M-V": -1.07}, {"member": "amorphous Si₃N₄ with 4.3 NH₂ and 4.3 NH per nm²", "r²SCAN+rVV10": -1.01, "rev-vdW-DF2": -0.78, "optB88-vdW": -1.27, "HSE06-D3(BJ)": -0.98}, {"member": "bare Ru(0001)", "r²SCAN+rVV10": -0.95, "rev-vdW-DF2": -0.75, "optB88-vdW": -1.1}]}, {"quantity": "the energy of the fastest reaction's top on the layer with one molecule missing, from the reactants, in eV", "methods_and_checks": ["Plane-wave PAW DFT on slabs in the DFT code. Learned potentials proposed the structures, r²SCAN+rVV10 converged them, and any other method is a single point on those. Energies have no zero-point terms. Each member has the fastest of its searched reactions, by transition-state theory at 250 °C and 10 Pa, so the sort can change along the series. A product can fall back until its by-product leaves, or until a further step uses it up, which is assumed to take a second. An H atom that splits off an arriving molecule on a metal is assumed not to return. The layer is one packing in a small periodic cell, on an ideal slab, and a missing molecule repeats in every cell. A real layer has a range of gaps, and boundaries and dirt, and can spread aside to make room. A co-reactant can also change it, as by hydrolysing a silane's remaining ligands. So these numbers don't say whether a real film grows. No barrier in a layer has been checked against a measurement. Forty cases on layers were searched again, from another seed and with twice the effort. In r²SCAN+rVV10, 76 bound states moved by 0.06 eV on average (5% of the binding), and three were lower by 0.2 to 0.9 eV. 126 reactions' tops moved by 0.15 eV (13% of their mean distance from the gas's level): 12 were lower by 0.2 to 1.3 eV, and 14 higher by 0.2 to 1.0. So the fastest rate at 250 °C moved over a hundredfold on 17 of 75 faces. Both searches share their potentials and their rules for sites, and can miss the same path. These are calculated steps on ideal slabs, and no forecast of whether or where a film grows, even where the methods agree. A rule that we built on such steps called 22 of 50 published cases of selective deposition rightly (44%), where always saying “no selectivity” gets 25."], "members": [{"member": "amorphous SiO₂ with 4.1 OH per nm²", "note": "O–H* + Ru(acac)₂(CO)₂ → O–Ru(acac)(CO)₂* + Hacac.", "rev-vdW-DF2": 0.57, "optB88-vdW": 0.06, "HSE06-D3(BJ)": 0.3, "ωB97M-V": 0.25}, {"member": "amorphous Si₃N₄ with 4.3 NH₂ and 4.3 NH per nm²", "note": "[C₂H₃O₂]* + Ru(acac)₂(CO)₂ → [C₂H₃O₂]Ru(acac)₂(CO)* + CO, where the inhibitor's group is in square brackets.", "r²SCAN+rVV10": 1.04, "rev-vdW-DF2": 1.19, "optB88-vdW": 0.72, "HSE06-D3(BJ)": 1.01}, {"member": "bare Ru(0001)", "note": "Ru(acac)₂(CO)₂ → Ru(acac)₂(CO)* + CO*. Its top is a constrained structure, and no saddle. Somewhere on its path inhibitors have moved across the face, with no barrier calculated for that.", "r²SCAN+rVV10": 1.67, "rev-vdW-DF2": 2.14, "optB88-vdW": 1.64}]}]}